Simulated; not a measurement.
{"title": "H dissolved in Al, between its sites and at its vacancies", "series": ["H in elemental metals, at vacancies", "H in elemental metals, between the sites", "Light impurities in Al, at vacancies", "Light impurities in Al, between the sites"], "method": "Plane-wave PAW DFT in VASP 6.6.1, in a neutral periodic cell of the ideal crystal, of fixed size, with no spin–orbit coupling. The supercells have no spin, though PBEsol tested the guest's main structures for a moment. The learned potentials PET-MAD-S 1.6 and PET-OMat-S 1.0 proposed structures and shaped the optimiser's steps, and give none of the values. r²SCAN relaxed them with quicker settings: a coarse 2×2×2 k-mesh, a smearing of 0.2 eV, a cutoff of 400 eV, and softer PAW datasets, some with fewer semicore shells. Those also gave the guest's force constants, by central differences with the host held still. Its final energies are single points at 500 eV, with the recommended or harder datasets, on a 5×5×5 mesh in the coarse mesh's density (Harris's energy), extrapolated from a smearing of 0.1 eV to none. For those each structure was given any symmetry that it had within 0.1 Å, and stretched to those datasets' lattice, which was relaxed at 800 eV. r²SCAN+rVV10, PBEsol and RPBE gave single points at those structures on the coarse mesh, stretched to each one's own lattice (for r²SCAN+rVV10 only to first order, by the pressure), and take r²SCAN's correction for the mesh and its force constants. Each relaxed its own gases and elements.", "search": "Each potential relaxed the guest from starts all over the crystal and within 2.8 Å of each vacancy, and shook the lowest forms. r²SCAN screened the unlike low ones by single points, and relaxed the likeliest. A lower form can be missed, and the guest meets no other defect or guest. Twenty random cases were searched again, harder and from another seed but with the same potentials. They gave no lower interstitial, and one trap that was 0.04 eV lower. ", "definitions": "A solution energy is that of putting one guest atom in the crystal, in the lowest form found, and is positive where that costs energy. It's static unless it has the zero-point energies, of the guest and the gas alone. At a vacancy the guest may take the empty site or lie beside it, and the removed atom joins the host. A binding energy is that gained when an interstitial guest meets a vacancy that is already there. A solubility is the guests per host atom in equilibrium with 1 bar of each named gas, for an ideal gas and guests that don't meet. Above about −2 it only says how far the guest's activity must fall for the solution to be dilute, and any compound that the guest forms with the host would cap it. Values at a temperature count the guest's own harmonic vibrations and its equivalent places, but not the host's vibrations, expansion, melting or changes of phase, which can be worth a decade or two. A relaxation volume is the defect's swelling of the crystal at a fixed shape: the rise in the cell's pressure times its volume, over the bulk modulus for an even scaling of the perfect crystal. A free crystal's can differ much where the crystal is anisotropic or its atoms shift under pressure, and a small one even in sign. The strain energy is roughly what the even swelling would release, and hasn't been taken off.", "known_errors": "The main method was set against measurements of hydrogen in metals: 12 heats of solution were off by 24% on average (0.11 eV, at worst 0.29, and 4 too high), and their changes between hosts by 29%, with the right sign in 52 of the 53 large ones; 4 solubilities were off by 0.6 decades on average (at worst 0.8, and 1 too high); 6 vacancies' binding or dissociation energies were off by 10% on average (0.07 eV, at worst 0.13, and 4 too high), and their changes between hosts by 17%, with the right sign in 13 of the 13 large ones. That met our marks for the heats of solution, solubilities and vacancies' binding or dissociation energies. Any other quantity here is unchecked. In tests, a still finer mesh moved solution and binding energies by up to 0.07 eV (6%) in eight cases, harder datasets at 600 eV by up to 0.04 eV (1%) in six, and a self-consistent density moved five solution energies by up to 0.03 eV (1%). Seventeen metals' vacancies were within 3% of a second program's. The fine mesh's own correction can be 0.6 eV (20 to 60%), so the other methods, which borrow it, aren't wholly independent. The cell's size wasn't tested. Relaxation volumes come from the coarse mesh, and were up to 12% off for five interstitials, and probably about 20% for copper's vacancy, though one doubtful test gave 50%.", "host": {"name": "Al", "structure": "face-centred cubic", "space_group": "Fm-3m (225)", "r²SCAN lattice constants, Å": [3.986, 3.986, 3.986], "r²SCAN bulk modulus, under a uniform stretch with no relaxation, GPa": 94, "supercell": "108 sites, about 12 Å or more from their images"}, "forms": {"as an interstitial": {"solution energy, eV": {"from H₂ gas": {"static": {"r²SCAN": 0.84, "r²SCAN+rVV10": 0.81, "PBEsol": 0.67, "RPBE": 0.93}, "with zero-point energies": {"r²SCAN": 0.88, "r²SCAN+rVV10": 0.85, "PBEsol": 0.71, "RPBE": 0.97}}}, "agreement": "r²SCAN, r²SCAN+rVV10, PBEsol and RPBE put the static solution energy from H₂ gas from 0.67 to 0.93 eV, a spread of 31% of r²SCAN's value.", "log₁₀ of the solubility in this form": {"under H₂": {"100 °C": {"r²SCAN": -14.3, "r²SCAN+rVV10": -13.9, "PBEsol": -12.0, "RPBE": -15.6}, "400 °C": {"r²SCAN": -9.2, "r²SCAN+rVV10": -9.0, "PBEsol": -7.9, "RPBE": -10.0}, "800 °C": {"r²SCAN": -6.8, "r²SCAN+rVV10": -6.6, "PBEsol": -6.0, "RPBE": -7.3}}}, "r²SCAN's lowest form": {"form": "The guest lies 1.73 Å from the nearest site, which is one of Al.", "guest's nearest atoms' distances, Å": {"Al": [1.85, 1.85, 1.85, 1.85]}, "guest's Bader charge, e": -1.17, "guest's Bader volume, Å³": 8.0, "quanta of the guest's vibrations, meV": [118, 118, 118], "relaxation volume, Å³": 3.0, "strain energy of the fixed cell, eV": 0.0, "atoms around the guest (x y z from it, Å)": "Al -1.07 -1.07 1.07; Al 1.07 -1.07 -1.07; Al -1.07 1.07 -1.07; Al 1.07 1.07 1.07; Al -0.99 -2.99 -0.99; Al 0.99 -2.99 0.99; Al -2.99 -0.99 -0.99; Al -0.99 -0.99 -2.99; Al 0.99 -0.99 2.99; Al 2.99 -0.99 0.99; Al -2.99 0.99 0.99; Al -0.99 0.99 2.99; Al 0.99 0.99 -2.99; Al 2.99 0.99 -0.99; Al -0.99 2.99 0.99; Al 0.99 2.99 -0.99"}, "other low forms": [{"static energy over that form, eV": {"r²SCAN": 0.12, "r²SCAN+rVV10": 0.11, "PBEsol": 0.1, "RPBE": 0.16}, "in r²SCAN": {"form": "The guest lies 1.99 Å from the nearest site, which is one of Al.", "guest's nearest atoms' distances, Å": {"Al": [2.03, 2.03, 2.03, 2.03, 2.03, 2.03]}, "guest's Bader charge, e": -1.45, "guest's Bader volume, Å³": 8.6, "quanta of the guest's vibrations, meV": [69, 69, 69], "relaxation volume, Å³": 1.2, "strain energy of the fixed cell, eV": 0.0, "atoms around the guest (x y z from it, Å)": "Al 0.00 -2.03 0.00; Al -2.03 0.00 0.00; Al 0.00 0.00 -2.03; Al 0.00 0.00 2.03; Al 2.03 0.00 0.00; Al 0.00 2.03 0.00; Al -1.99 -1.99 -1.99; Al -1.99 -1.99 1.99; Al 1.99 -1.99 -1.99; Al 1.99 -1.99 1.99; Al -1.99 1.99 -1.99; Al -1.99 1.99 1.99; Al 1.99 1.99 -1.99; Al 1.99 1.99 1.99"}}]}, "at a vacancy": {"lone vacancy's formation energy, eV": {"r²SCAN": 0.78, "r²SCAN+rVV10": 0.83, "PBEsol": 0.73, "RPBE": 0.58}, "solution energy, with the making of the vacancy, eV": {"from H₂ gas": {"static": {"r²SCAN": 1.17, "r²SCAN+rVV10": 1.18, "PBEsol": 1.01, "RPBE": 1.11}, "with zero-point energies": {"r²SCAN": 1.2, "r²SCAN+rVV10": 1.22, "PBEsol": 1.05, "RPBE": 1.14}}}, "binding energy, eV": {"static": {"r²SCAN": 0.46, "r²SCAN+rVV10": 0.46, "PBEsol": 0.39, "RPBE": 0.4}, "with zero-point energies": {"r²SCAN": 0.46, "r²SCAN+rVV10": 0.47, "PBEsol": 0.4, "RPBE": 0.41}}, "agreement": "r²SCAN, r²SCAN+rVV10, PBEsol and RPBE put the static binding energy from 0.39 to 0.46 eV, a spread of 15% of r²SCAN's value.", "log₁₀ of the vacancies per host atom that would trap half of the guests": {"100 °C": {"r²SCAN": -6.8, "r²SCAN+rVV10": -6.8, "PBEsol": -5.8, "RPBE": -6.1}, "400 °C": {"r²SCAN": -3.9, "r²SCAN+rVV10": -3.9, "PBEsol": -3.4, "RPBE": -3.6}, "800 °C": {"r²SCAN": -2.6, "r²SCAN+rVV10": -2.6, "PBEsol": -2.2, "RPBE": -2.4}}, "log₁₀ of the solubility in this form, with vacancies in equilibrium": {"under H₂": {"100 °C": {"r²SCAN": -18.1, "r²SCAN+rVV10": -18.3, "PBEsol": -16.1, "RPBE": -17.3}, "400 °C": {"r²SCAN": -11.1, "r²SCAN+rVV10": -11.3, "PBEsol": -10.0, "RPBE": -10.7}, "800 °C": {"r²SCAN": -7.9, "r²SCAN+rVV10": -8.0, "PBEsol": -7.2, "RPBE": -7.6}}}, "in r²SCAN": {"form": "The guest lies 1.55 Å from the nearest site, which is one of Al. Site with no atom of its own within 0.7 Å: Al (1.6 Å from the guest).", "guest's nearest atoms' distances, Å": {"Al": [1.84, 1.84, 1.84]}, "guest's Bader charge, e": -0.98, "guest's Bader volume, Å³": 8.9, "quanta of the guest's vibrations, meV": [99, 118, 118], "relaxation volume, Å³": -0.8, "strain energy of the fixed cell, eV": 0.0, "atoms around the guest (x y z from it, Å)": "Al 1.11 -0.95 1.11; Al -0.95 1.11 1.11; Al 1.11 1.11 -0.95; Al 1.08 -0.90 -2.88; Al -2.88 -0.90 1.08; Al -0.90 1.08 -2.88; Al -2.88 1.08 -0.90; Al -0.90 -2.88 1.08; Al 1.08 -2.88 -0.90; Al -0.90 -0.90 3.09; Al 3.09 -0.90 -0.90; Al -0.90 3.09 -0.90; Al 1.09 1.09 3.07; Al 3.07 1.09 1.09; Al 1.09 3.07 1.09"}}}, "run_times": ["a perfect crystal, relaxed in r²SCAN in VASP, 3 runs (1 atoms): 31 to 73 s each on 32 vCPUs (AMD EPYC, Intel Xeon).", "a perfect crystal, relaxed in PBEsol in VASP, 2 runs (1 atoms): 27 to 30 s each on 32 vCPUs (AMD EPYC).", "a perfect crystal, relaxed in RPBE in VASP, 2 runs (1 atoms): 27 s each on 32 vCPUs (AMD EPYC).", "a perfect crystal, relaxed in r²SCAN+rVV10 in VASP, 2 runs (1 atoms): 52 to 121 s each on 32 vCPUs (AMD EPYC, Intel Xeon).", "a reference gas, relaxed in r²SCAN in VASP, with its vibrations (2 atoms): 197 s on 16 vCPUs (AMD EPYC).", "a reference gas, relaxed in PBEsol in VASP, with its vibrations (2 atoms): 195 s on 16 vCPUs (AMD EPYC).", "a reference gas, relaxed in RPBE in VASP, with its vibrations (2 atoms): 90 s on 16 vCPUs (AMD EPYC).", "a reference gas, relaxed in r²SCAN+rVV10 in VASP, with its vibrations (2 atoms): 550 s on 16 vCPUs (AMD EPYC).", "single points in r²SCAN and r²SCAN+rVV10 in VASP, with Bader charges by critic2, and r²SCAN's levels on the fine mesh, 6 runs (107 to 109 atoms): 657 to 1,165 s each on 32 vCPUs (AMD EPYC).", "a PBEsol single point in VASP, on the coarse mesh, 6 runs (107 to 109 atoms): 160 to 253 s each on 16 vCPUs (AMD EPYC).", "a RPBE single point in VASP, on the coarse mesh, 6 runs (107 to 109 atoms): 163 to 214 s each on 16 vCPUs (AMD EPYC, Intel Xeon).", "a search for forms and paths with the learned potential PET-MAD-S 1.6, which only proposes structures (109 atoms): 538 s on 8 vCPUs (AMD EPYC).", "a search for forms and paths with the learned potential PET-OMat-S 1.0, which only proposes structures (109 atoms): 455 s on 8 vCPUs (AMD EPYC).", "the choice of the next runs, with any further paths from the learned potential PET-MAD-S 1.6, 4 runs: 2 to 4 s each on 4 vCPUs (AMD EPYC, Intel Xeon).", "a r²SCAN single point in VASP, to screen a proposed structure, 9 runs (108 to 109 atoms): 195 to 428 s each on 16 vCPUs (AMD EPYC, Intel Xeon).", "a r²SCAN relaxation in VASP, with the guest's force constants, 3 runs (108 to 109 atoms): 625 to 827 s each on 32 vCPUs (AMD EPYC).", "a r²SCAN search for a saddle in VASP, with the guest's force constants and a descent to its ends, 2 runs (109 atoms): 725 to 2,191 s each on 32 vCPUs (AMD EPYC).", "PBEsol single points in VASP, with and without spin, 3 runs (108 to 109 atoms): 438 to 610 s each on 16 vCPUs (AMD EPYC, Intel Xeon).", "a search for single sites' forms with the learned potential PET-MAD-S 1.6, which only proposes structures (107 atoms): 239 s on 4 vCPUs (AMD EPYC).", "a search for single sites' forms with the learned potential PET-OMat-S 1.0, which only proposes structures (107 atoms): 134 s on 4 vCPUs (AMD EPYC).", "a r²SCAN relaxation in VASP (107 atoms): 497 s on 32 vCPUs (Intel Xeon).", "a search for the guest's forms at a vacancy with the learned potential PET-MAD-S 1.6, which only proposes structures (108 atoms): 201 s on 8 vCPUs (AMD EPYC).", "a search for the guest's forms at a vacancy with the learned potential PET-OMat-S 1.0, which only proposes structures (108 atoms): 59 s on 8 vCPUs (Intel Xeon)."]}